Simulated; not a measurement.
{"formula": "V3Pd5", "space_group": "Cmmm", "property": "altermagnetism and spin splitting", "method": {"name": "r²SCAN", "program": "dft", "known_error": "Its classing of a given order agreed with a second analysis for all 137 antiferromagnets in our tests, so it is as sure as the calculated order and structure."}, "notes": ["The remaining notes are on the crystal's structure and ground state.", "r²SCAN can give a metal moments that are too large, or that the real one lacks, and can choose the wrong order.", "r²SCAN's large moments on V made several metals' volumes over 5% too large in our tests."], "structure": {"cell": {"a": 7.874, "b": 7.723, "c": 3.852}, "sites": [["V", "2a", 0, 0, 0], ["V", "4h", 0.2616, 0, 0.5], ["Pd", "2b", 0.5, 0, 0], ["Pd", "4e", 0.25, 0.25, 0], ["Pd", "4j", 0, 0.2357, 0.5]], "relaxed_in": "r²SCAN", "starting_structure": "a guess, made by putting other elements into another crystal's structure, and relaxing or resizing it with learned potentials"}, "values": {"is_altermagnet": false, "largest_spin_moment_within_a_sphere_μB": 2.03}, "ground_state": {"method": "r²SCAN", "program": "dft", "energy_above_hull_meV_per_atom": 51, "magnetic_order": "antiferromagnetic"}, "notes_on_the_results": {"notes": ["In the calculated order, spins are opposed in half of the V1–V2 pairs at 2.82 Å and in all of the V2–V2 pairs at 3.76 Å. An element's sites are numbered as they come in the structure. The real crystal's pattern can be another.", "It isn't an altermagnet, since a translation takes one spin's atoms to the other's, which makes the two spins' bands the same at every k-point. None of the orders that were searched is one."]}}